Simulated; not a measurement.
{"formula": "Y5AuSn3", "space_group": "P6_3/mcm", "property": "plasma frequency and Fermi velocity", "method": {"name": "r²SCAN", "program": "The DFT code and BoltzTraP2 26.3.1", "known_error": "In our tests on 28 metals, its plasma frequencies missed the measured ones by 13% in the median and were mostly too high, most of all in the magnets Fe and FeSn, at 1.7 and 2.6 times the measured."}, "notes": ["BoltzTraP2 interpolated the bands from 616 irreducible k-points. The sums over the Fermi surface are at 300 K, without spin–orbit coupling. The plasma frequency is Drude's, unscreened. All electrons are taken to have one mean free path λ, which isn't calculated. Correlations that make electrons heavier are left out.", "These are the figures of the magnetic order that is given, and can change much with that order."], "caution": "The crystal's structure or ground state is in some doubt; see the notes after the results.", "values": {"plasma_frequency_eV": 2.22, "rms_fermi_velocity_1e5_m_per_s": 2.71, "resistivity_times_mean_free_path_1e-16_ohm_m2": 30.5, "lowest_plasma_frequency_eV": 1.67, "highest_plasma_frequency_eV": 3.04, "resistivity_times_mean_free_path_along_best_axis_1e-16_ohm_m2": 17.2, "resistivity_times_mean_free_path_along_worst_axis_1e-16_ohm_m2": 49.4, "spin_polarisation_of_current_percent": 24}, "structure": {"cell": {"a": 9.152, "c": 6.703}, "sites": [["Y", "4d", "1/3", "2/3", 0], ["Y", "6g", 0.2644, 0, 0.25], ["Au", "2b", 0, 0, 0], ["Sn", "6g", 0.6114, 0, 0.25]], "relaxed_in": "r²SCAN", "starting_structure": "a guess, made by putting other elements into another crystal's structure, and relaxing or resizing it with learned potentials"}, "ground_state": {"method": "r²SCAN", "program": "dft", "energy_above_hull_meV_per_atom": 15, "magnetic_order": "ferromagnetic", "kind_of_order_is_decided_in_this_method": false}, "notes_on_the_results": {"notes": ["The plasma frequency is 1.67 eV in the ab plane and 3.04 along c, with a root mean square of 2.22.", "The resistivity times λ is 49.4 × 10⁻¹⁶ Ω m² in the ab plane and 17.2 along c, with a harmonic mean of 30.5.", "The mean plasma frequency is 1.75 eV for the majority spin and 1.37 eV for the minority spin, which add in squares. In these sums the two spins have 0.38 and 0.31 states per eV and atom, with root-mean-square velocities of 2.88 and 2.48 × 10⁵ m/s. With one relaxation time, the current's spin polarisation is 24%, in favour of the majority spin.", "The remaining notes are on the crystal's structure and ground state.", "The magnetic order is undecided, since the lowest states are too close to rank with confidence. DFT often gives a metal weak moments that the real one lacks, so this one's may not be real."]}, "run_times": {"this_property": ["r²SCAN single point with band energies, 9 runs (18 atoms, 288 k-points, spin-polarised): from 71 s (bands at 48 k-points) to 3.2 min (bands at 616 k-points) on 16 vCPUs (AMD EPYC), summing to 18 min.", "BoltzTraP2, band interpolation and Boltzmann transport, 5 runs (18 atoms): from 3 s (18 bands, 20 irreducible k-points) to 9 s (19 bands, 616 irreducible k-points) on 4 vCPUs, summing to 23 s.", "Together these used 4.9 vCPU-hours."]}}